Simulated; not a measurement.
{"subject": "Diffusion of Cl along the Σ11 (113)[1-10] symmetric tilt boundary of Rh (fcc)", "series": ["Solutes and the host's own atoms diffusing along the Σ11 (113)[1-10] symmetric tilt boundary of Rh (fcc), in which the moving element changes", "Diffusion of Cl along grain boundaries of Rh (fcc), in which the boundary changes", "Diffusion of Cl along the Σ11 (113)[1-10] symmetric tilt boundary of metals, in which the host changes"], "method": "Plane-wave PAW r²SCAN, at a cutoff of 450 eV, with no spin–orbit coupling, zero-point energy, tunnelling or entropy. The periodic cell has 168 sites and one defect, 8.9 Å from its images. Its size is fixed, as are the atoms at its second boundary, 13.9 Å away. The perfect crystal's cell has 108 sites, and meshes that are about as dense. A learned potential proposed the defect's forms and the hops between them, some of several atoms at once, within about 4.5 Å of the boundary. An optimiser of ours then relaxed on r²SCAN's forces the forms that might be lowest, and the forms and saddles of the lowest routes, aiming at 0.03 eV/Å, on 5 k-points and with a Gaussian smearing of 0.25 eV. Those runs had no spin. Hops in which atoms pass from site to site in a ring round the cell were left out. Each relaxed hop was traced from end to end, in steps that move no atom by more than about 1 Å, so a short one may have no points but its ends and its top. No frequencies were calculated. Each energy is a single point on 24 k-points, with a search for lower electronic states, extrapolated from a smearing of 0.15 eV. There the program solves a few k-points and interpolates to the rest, and the search's trials take a coarser mesh. The other methods are such single points on r²SCAN's deciding structures, on 24 k-points, scaled to their own volume of Rh: PBEsol (390 eV, lengths × 0.9943) and RPBE (390 eV, lengths × 1.0142). Lengths, charges and moments are r²SCAN's. A route is a chain of hops that carries Cl on without end, at least partly along the named direction, and its migration barrier is its highest point over that defect's lowest form. A guest and its vacancy or extra atom travel together, within about half the cell's width, so routes on which they part are left out. Each activation energy counts from the lowest state in its own cell, so where the boundary binds the mover it can have a higher one than the crystal and still carry more. An activation energy adds the cost of forming that defect from the lowest state of Cl in the same cell, with the host's atoms taken from or given to the perfect crystal.", "known_errors": "In random cases without a gap, a second search, twice as hard and on another potential, changed the easiest direction's value by 0.03 eV on average (2% of the mean value), and by over 0.1 eV in 4 of 32, and the other direction's by 0.02 eV on average (1% of the mean value), and by over 0.1 eV in 3 of 32. In tests, mostly of metals' grain boundaries, a new search in a cell of about twice the area changed the easiest direction's value by 0.15 eV on average (8% of the mean value), and by over 0.1 eV in 7 of 12, and the other direction's by 0.13 eV on average (6% of the mean value), and by over 0.1 eV in 3 of 11. One ordered boundary or interface at 0 K isn't a real one, which is more disordered and has many routes.", "lab_check": "This sort missed its lab check, of activation energies in metals. Differences between guests in one metal were off by 0.41 eV, or 148% of their measured size. Differences between metals' self-diffusion were off by 0.50 eV, or 54% of their measured size. Most guests' measurements are of the triple product, which includes segregation, and were compared with the route's top over the guest in the perfect crystal. The median of three of our higher-energy boundaries stood for a polycrystal. Each was taken in its easiest direction, though a real polycrystal needs the harder ones too.", "clean_boundary": {"method": "r²SCAN", "crystal": "fcc", "sigma": 11, "disorientation_deg": 50.48, "energy_J_m2": 0.515, "excess_volume_A": 0.12, "work_of_separation_J_m2": 4.86, "roomiest_hole_radius_A": 2.05, "roomiest_hole_radius_in_the_bulk_A": 1.9, "repeat_in_coincidence_cells": 1, "found_by": "A search of 3,020 trials on interatomic potentials, ranked by the learned PET-MAD, varied the grains' slide, the boundary's number of atoms and its repeat, at the crystal's composition. r²SCAN relaxed the lowest candidates, and this is the lowest of those that ended soundly, or the simplest that ties with it."}, "in_the_perfect_crystal": [{"defect": "Cl on a site", "searched": {"PET-MAD": {"starts": 5, "forms": 1}, "r²SCAN": {"forms": 1}}, "forms": [{"form": "A", "Cl": {"neighbours_A": {"Rh": [2.41, 2.41, 2.41, 2.41]}, "next_atom_beyond_those_A": 2.79, "Voronoi_volume_A3": 14.2, "from_the_nearest_Rh_site_A": 0.52, "Bader_charge_e": -0.4}, "over_the_lowest_form_eV": {"r²SCAN": 0.0}}], "lowest_form_over_the_lowest_state_of_Cl_here_eV": {"r²SCAN": 0.0, "PBEsol": 0.0, "RPBE": 0.0}}, {"defect": "Cl in place of Rh, with one Rh vacancy", "searched": {"PET-MAD": {"starts": 20, "forms": 5, "paths": 13}, "r²SCAN": {"forms": 2, "paths": 1, "further_tops_looked_at": 1}}, "forms": [{"form": "A", "Cl": {"neighbours_A": {"Rh": [2.36, 2.36, 2.36, 2.36]}, "next_atom_beyond_those_A": 3.04, "Voronoi_volume_A3": 17.0, "from_the_nearest_Rh_site_A": 1.34, "Bader_charge_e": -0.42}, "emptiest_Rh_site_before_it_was_emptied": {"neighbours_A": {"Rh": [2.69, 2.69, 2.69, 2.69, 2.69, 2.69, 2.69, 2.69, 2.69, 2.69, 2.69, 2.69]}, "next_atom_beyond_those_A": 3.8, "Voronoi_volume_A3": 13.7}, "nearest_atom_to_that_site_now_A": 1.35, "Cl_to_that_A": 1.35, "over_the_lowest_form_eV": {"r²SCAN": 0.0}}, {"form": "B", "Cl": {"neighbours_A": {"Rh": [2.41, 2.41, 2.42, 2.42]}, "next_atom_beyond_those_A": 2.76, "Voronoi_volume_A3": 14.3, "from_the_nearest_Rh_site_A": 0.54, "Bader_charge_e": -0.41}, "emptiest_Rh_site_before_it_was_emptied": {"neighbours_A": {"Rh": [2.69, 2.69, 2.69, 2.69, 2.69, 2.69, 2.69, 2.69, 2.69, 2.69, 2.69, 2.69]}, "next_atom_beyond_those_A": 3.8, "Voronoi_volume_A3": 13.7}, "nearest_atom_to_that_site_now_A": 2.59, "Cl_to_that_A": 4.21, "over_the_lowest_form_eV": {"r²SCAN": 1.24}}], "lowest_form_over_the_lowest_state_of_Cl_here_eV": {"r²SCAN": 0.44, "PBEsol": 0.79, "RPBE": 0.46}, "main_hops": [{"hop": 1, "between_forms": ["A", "B"], "atoms_that_move_A": [["Rh", 2.57], ["Cl", 1.02]], "Cl_at_the_top": {"neighbours_A": {"Rh": [2.35, 2.37, 2.38, 2.38, 2.45]}, "next_atom_beyond_those_A": 2.99, "Voronoi_volume_A3": 15.2, "Bader_charge_e": -0.4}, "top_over_its_two_ends_eV": {"r²SCAN": [2.29, 1.04]}, "top_over_the_lowest_form_eV": {"r²SCAN": 2.29}}], "lowest_route_in_any_direction": {"hops_in_a_repeat": 4, "repeat_A": 2.69, "highest_hop": 1, "migration_barrier_eV": {"r²SCAN": 2.29, "PBEsol": 2.39, "RPBE": 2.13}}}, {"defect": "Cl as an interstitial, or on a site beside an interstitial Rh atom", "searched": {"PET-MAD": {"starts": 44, "forms": 3, "paths": 24}, "r²SCAN": {"forms": 2, "paths": 1}}, "forms": [{"form": "A", "Cl": {"neighbours_A": {"Rh": [2.15, 2.15, 2.15, 2.15, 2.15, 2.15]}, "next_atom_beyond_those_A": 3.34, "Voronoi_volume_A3": 9.9, "from_the_nearest_Rh_site_A": 1.9, "Bader_charge_e": -0.42}, "over_the_lowest_form_eV": {"r²SCAN": 0.0}}, {"form": "B", "Cl": {"neighbours_A": {"Rh": [2.06, 2.06, 2.06, 2.06]}, "next_atom_beyond_those_A": 3.18, "Voronoi_volume_A3": 11.9, "from_the_nearest_Rh_site_A": 1.65, "Bader_charge_e": -0.31}, "over_the_lowest_form_eV": {"r²SCAN": 0.41}}], "lowest_form_over_the_lowest_state_of_Cl_here_eV": {"r²SCAN": 2.51, "PBEsol": 2.51, "RPBE": 2.36}, "main_hops": [{"hop": 1, "between_forms": ["B", "A"], "atoms_that_move_A": [["Cl", 1.65]], "Cl_at_the_top": {"neighbours_A": {"Rh": [2.04, 2.04, 2.04, 2.41, 2.61, 2.61, 2.62]}, "next_atom_beyond_those_A": 3.12, "Voronoi_volume_A3": 11.1, "Bader_charge_e": -0.4}, "top_over_its_two_ends_eV": {"r²SCAN": [0.95, 1.36]}, "top_over_the_lowest_form_eV": {"r²SCAN": 1.36}}], "lowest_route_in_any_direction": {"hops_in_a_repeat": 2, "repeat_A": 2.69, "highest_hop": 1, "migration_barrier_eV": {"r²SCAN": 1.36, "PBEsol": 1.51, "RPBE": 1.23}}}], "at_the_boundary": [{"defect": "Cl on a site", "searched": {"PET-MAD": {"starts": 20, "forms": 4}, "r²SCAN": {"forms": 2}}, "forms": [{"form": "A", "Cl": {"height_A": 1.06, "neighbours_A": {"Rh": [2.35, 2.36, 2.47, 2.49]}, "next_atom_beyond_those_A": 2.75, "Voronoi_volume_A3": 14.9, "from_the_nearest_Rh_site_A": 0.52, "Bader_charge_e": -0.41}, "over_the_lowest_form_eV": {"r²SCAN": 0.0}}], "lowest_form_over_the_lowest_state_of_Cl_here_eV": {"r²SCAN": 0.0, "PBEsol": 0.0, "RPBE": 0.0}}, {"defect": "Cl in place of Rh, with one Rh vacancy", "searched": {"PET-MAD": {"starts": 103, "forms": 66, "paths": 357}, "r²SCAN": {"forms": 7, "paths": 6, "further_tops_looked_at": 7}}, "forms": [{"form": "A", "Cl": {"height_A": 0.0, "neighbours_A": {"Rh": [2.45, 2.45, 2.46]}, "next_atom_beyond_those_A": 2.97, "Voronoi_volume_A3": 18.3, "from_the_nearest_Rh_site_A": 1.26, "Bader_charge_e": -0.42}, "emptiest_Rh_site_before_it_was_emptied": {"height_A": 1.27, "neighbours_A": {"Rh": [2.53, 2.65, 2.65, 2.65, 2.65, 2.66, 2.69, 2.69, 2.74, 2.74, 2.74]}, "next_atom_beyond_those_A": 3.69, "Voronoi_volume_A3": 14.1}, "nearest_atom_to_that_site_now_A": 1.27, "Cl_to_that_A": 1.27, "over_the_lowest_form_eV": {"r²SCAN": 0.0}}, {"form": "B", "Cl": {"height_A": 0.58, "neighbours_A": {"Rh": [2.33, 2.33, 2.34]}, "next_atom_beyond_those_A": 2.95, "Voronoi_volume_A3": 18.1, "from_the_nearest_Rh_site_A": 1.13, "Bader_charge_e": -0.42}, "emptiest_Rh_site_before_it_was_emptied": {"height_A": 1.27, "neighbours_A": {"Rh": [2.53, 2.65, 2.65, 2.65, 2.65, 2.66, 2.69, 2.69, 2.74, 2.74, 2.74]}, "next_atom_beyond_those_A": 3.69, "Voronoi_volume_A3": 14.1}, "nearest_atom_to_that_site_now_A": 1.62, "Cl_to_that_A": 1.62, "over_the_lowest_form_eV": {"r²SCAN": 0.09}}, {"form": "C", "Cl": {"height_A": 1.35, "neighbours_A": {"Rh": [2.35, 2.38, 2.44, 2.6, 2.67]}, "next_atom_beyond_those_A": 3.06, "Voronoi_volume_A3": 17.1, "from_the_nearest_Rh_site_A": 0.86, "Bader_charge_e": -0.43}, "emptiest_Rh_site_before_it_was_emptied": {"height_A": 2.33, "neighbours_A": {"Rh": [2.65, 2.65, 2.66, 2.69, 2.69, 2.7, 2.7, 2.7, 2.71, 2.71, 2.72, 2.72]}, "next_atom_beyond_those_A": 3.78, "Voronoi_volume_A3": 13.8}, "nearest_atom_to_that_site_now_A": 1.84, "Cl_to_that_A": 1.84, "over_the_lowest_form_eV": {"r²SCAN": 0.19}}, {"form": "D", "Cl": {"height_A": 0.88, "neighbours_A": {"Rh": [2.36, 2.39, 2.42, 2.44]}, "next_atom_beyond_those_A": 3.01, "Voronoi_volume_A3": 17.6, "from_the_nearest_Rh_site_A": 1.06, "Bader_charge_e": -0.43}, "emptiest_Rh_site_before_it_was_emptied": {"height_A": 2.33, "neighbours_A": {"Rh": [2.65, 2.65, 2.66, 2.69, 2.69, 2.7, 2.7, 2.7, 2.71, 2.71, 2.72, 2.72]}, "next_atom_beyond_those_A": 3.78, "Voronoi_volume_A3": 13.8}, "nearest_atom_to_that_site_now_A": 1.66, "Cl_to_that_A": 1.66, "over_the_lowest_form_eV": {"r²SCAN": 0.38}}, {"form": "E", "Cl": {"height_A": 0.92, "neighbours_A": {"Rh": [2.29, 2.34, 2.39, 2.42]}, "next_atom_beyond_those_A": 2.81, "Voronoi_volume_A3": 14.8, "from_the_nearest_Rh_site_A": 0.68, "Bader_charge_e": -0.41}, "emptiest_Rh_site_before_it_was_emptied": {"height_A": 1.27, "neighbours_A": {"Rh": [2.53, 2.65, 2.65, 2.65, 2.65, 2.66, 2.69, 2.69, 2.74, 2.74, 2.74]}, "next_atom_beyond_those_A": 3.69, "Voronoi_volume_A3": 14.1}, "nearest_atom_to_that_site_now_A": 2.37, "Cl_to_that_A": 3.15, "over_the_lowest_form_eV": {"r²SCAN": 0.93}}], "lowest_form_over_the_lowest_state_of_Cl_here_eV": {"r²SCAN": 0.51, "PBEsol": 0.76, "RPBE": 0.46}, "main_hops": [{"hop": 1, "between_forms": ["A", "E"], "atoms_that_move_A": [["Rh", 2.68], ["Cl", 1.09]], "Cl_at_the_top": {"height_A": 0.73, "neighbours_A": {"Rh": [2.28, 2.37, 2.44, 2.53, 2.71]}, "next_atom_beyond_those_A": 2.98, "Voronoi_volume_A3": 14.9, "Bader_charge_e": -0.41}, "top_over_its_two_ends_eV": {"r²SCAN": [1.66, 0.73]}, "top_over_the_lowest_form_eV": {"r²SCAN": 1.66}}, {"hop": 2, "between_forms": ["one that isn't listed", "D"], "atoms_that_move_A": [["Rh", 2.69], ["Cl", 1.21]], "Cl_at_the_top": {"height_A": 0.08, "neighbours_A": {"Rh": [2.33, 2.37, 2.4, 2.5, 2.59, 2.78, 2.8]}, "next_atom_beyond_those_A": 3.04, "Voronoi_volume_A3": 14.2, "Bader_charge_e": -0.42}, "top_over_the_lowest_form_eV": {"r²SCAN": 2.2}}, {"hop": 3, "between_forms": ["C", "D"], "atoms_that_move_A": [["Rh", 2.93], ["Cl", 1.56]], "Cl_at_the_top": {"height_A": 1.38, "neighbours_A": {"Rh": [2.27, 2.32, 2.42, 2.62, 2.82]}, "next_atom_beyond_those_A": 3.07, "Voronoi_volume_A3": 17.0, "Bader_charge_e": -0.42}, "top_over_its_two_ends_eV": {"r²SCAN": [2.02, 1.84]}, "top_over_the_lowest_form_eV": {"r²SCAN": 2.22}}], "lowest_route_along_[1-10]": {"hops_in_a_repeat": 4, "repeat_A": {"[1-10]": 2.69, "[33-2]": 0.0}, "highest_hop": 1, "migration_barrier_eV": {"r²SCAN": 1.66, "PBEsol": 1.65, "RPBE": 1.55}}, "lowest_route_along_[33-2]": {"hops_in_a_repeat": 4, "repeat_A": {"[1-10]": 1.34, "[33-2]": 4.46}, "highest_hop": 3, "migration_barrier_eV": {"r²SCAN": 2.22, "PBEsol": 2.45, "RPBE": 2.06}}}, {"defect": "Cl as an interstitial, or on a site beside an interstitial Rh atom", "searched": {"PET-MAD": {"starts": 109, "forms": 23, "paths": 324}, "r²SCAN": {"forms": 3, "paths": 7, "further_tops_looked_at": 12}}, "forms": [{"form": "A", "Cl": {"height_A": 0.01, "neighbours_A": {"Rh": [2.21, 2.21, 2.23, 2.23, 2.23, 2.23]}, "next_atom_beyond_those_A": 2.69, "Voronoi_volume_A3": 10.3, "from_the_nearest_Rh_site_A": 1.99, "Bader_charge_e": -0.47}, "over_the_lowest_form_eV": {"r²SCAN": 0.0}}, {"form": "B", "Cl": {"height_A": 0.0, "neighbours_A": {"Rh": [2.12, 2.15, 2.16, 2.16, 2.16]}, "next_atom_beyond_those_A": 3.17, "Voronoi_volume_A3": 11.7, "from_the_nearest_Rh_site_A": 1.6, "Bader_charge_e": -0.38}, "over_the_lowest_form_eV": {"r²SCAN": 0.22}}, {"form": "C", "Cl": {"height_A": 0.0, "neighbours_A": {"Rh": [2.16, 2.2, 2.24, 2.24]}, "next_atom_beyond_those_A": 2.65, "Voronoi_volume_A3": 12.9, "from_the_nearest_Rh_site_A": 0.94, "Bader_charge_e": -0.43}, "Rh_atom_farthest_off_a_site": {"height_A": 0.0, "neighbours_A": {"Cl": [2.16], "Rh": [2.33, 2.44, 2.44, 2.56, 2.56, 2.69, 2.69]}, "next_atom_beyond_those_A": 3.15, "Voronoi_volume_A3": 12.5, "from_the_nearest_Rh_site_A": 1.24}, "Cl_to_that_A": 2.16, "host_atoms_well_off_their_sites": 1, "over_the_lowest_form_eV": {"r²SCAN": 0.75}}], "lowest_form_over_the_lowest_state_of_Cl_here_eV": {"r²SCAN": 1.74, "PBEsol": 1.59, "RPBE": 1.64}, "main_hops": [{"hop": 1, "between_forms": ["B", "C"], "atoms_that_move_A": [["Cl", 1.44], ["Rh", 0.98]], "Cl_at_the_top": {"height_A": 0.0, "neighbours_A": {"Rh": [2.19, 2.23, 2.23, 2.53, 2.53, 2.54]}, "next_atom_beyond_those_A": 2.9, "Voronoi_volume_A3": 12.9, "Bader_charge_e": -0.44}, "top_over_its_two_ends_eV": {"r²SCAN": [0.73, 0.19]}, "top_over_the_lowest_form_eV": {"r²SCAN": 0.95}}, {"hop": 2, "between_forms": ["C", "A"], "atoms_that_move_A": [["Cl", 1.97], ["Rh", 1.3]], "Cl_at_the_top": {"height_A": 0.76, "neighbours_A": {"Rh": [2.07, 2.07, 2.07, 2.44, 2.62, 2.62]}, "next_atom_beyond_those_A": 3.13, "Voronoi_volume_A3": 12.0, "Bader_charge_e": -0.39}, "top_over_its_two_ends_eV": {"r²SCAN": [0.65, 1.41]}, "top_over_the_lowest_form_eV": {"r²SCAN": 1.41}}], "lowest_route_along_[1-10]": {"hops_in_a_repeat": 3, "repeat_A": {"[1-10]": 2.69, "[33-2]": 0.0}, "highest_hop": 1, "migration_barrier_eV": {"r²SCAN": 0.95, "PBEsol": 1.24, "RPBE": 0.86}}, "lowest_route_along_[33-2]": {"hops_in_a_repeat": 3, "repeat_A": {"[1-10]": 1.34, "[33-2]": 4.46}, "highest_hop": 2, "migration_barrier_eV": {"r²SCAN": 1.41, "PBEsol": 1.66, "RPBE": 1.28}}}], "result": {"in the perfect crystal": {"carried_in_r²SCAN_by": "Cl in place of Rh, with one Rh vacancy", "activation_energy_eV": {"r²SCAN": 2.73, "PBEsol": 3.18, "RPBE": 2.6}}, "along [1-10]": {"carried_in_r²SCAN_by": "Cl in place of Rh, with one Rh vacancy", "activation_energy_eV": {"r²SCAN": 2.17, "PBEsol": 2.41, "RPBE": 2.01}}, "along [33-2]": {"carried_in_r²SCAN_by": "Cl in place of Rh, with one Rh vacancy", "activation_energy_eV": {"r²SCAN": 2.72, "PBEsol": 3.21, "RPBE": 2.52}}, "segregation_energy_eV_negative_if_bound": {"r²SCAN": -0.81, "PBEsol": -0.79, "RPBE": -0.73}, "easiest_top_over_the_lowest_state_in_the_perfect_crystal_eV": {"r²SCAN": 1.36, "PBEsol": 1.62, "RPBE": 1.29}, "easiest_direction_less_the_perfect_crystal_eV": {"r²SCAN": -0.56, "PBEsol": -0.77, "RPBE": -0.58}, "agreement": "The methods agree on the sign. In r²SCAN, PBEsol and RPBE the activation energy is lower along the boundary. They span 0.21 eV, or 27% of the largest.", "with_the_segregation_energy_counted": {"about": "That difference plus the segregation energy is the change in the activation energy of the flux of Cl, while it's dilute and in equilibrium with the perfect crystal. A strongly bound one soon fills its sites, and then gains less.", "easiest_direction_less_the_perfect_crystal_eV": {"r²SCAN": -1.37, "PBEsol": -1.55, "RPBE": -1.31}, "agreement": "The methods agree on the sign. In r²SCAN, PBEsol and RPBE that flux has a lower activation energy along the boundary. They span 0.24 eV, or 15% of the largest."}, "log10_rates": {"about": "The common logarithm of (kT/h) exp(−E/kT), per second, with that activation energy as E. The prefactor is assumed, and entropies and correlation are left out, so it may be off by a few powers of ten.", "at_100_C": {"easiest direction": {"r²SCAN": -16.4, "PBEsol": -19.7, "RPBE": -14.3, "spread": 5.4}, "perfect crystal": {"r²SCAN": -24.0, "PBEsol": -30.1, "RPBE": -22.2, "spread": 7.9}}, "at_400_C": {"easiest direction": {"r²SCAN": -3.1, "PBEsol": -4.9, "RPBE": -1.9, "spread": 3.0}, "perfect crystal": {"r²SCAN": -7.3, "PBEsol": -10.7, "RPBE": -6.3, "spread": 4.4}}}}, "structures": {"of": "Cl in place of Rh, with one Rh vacancy, at the boundary, relaxed in r²SCAN", "cell_A": [[9.4061, 4.4566, 0.0], [0.0, 8.9132, 0.0], [0.0, 0.0, 27.7499]], "boundary_at_z_A": 13.87, "symbols": "Rh Rh Rh Rh Rh Rh Rh Rh Rh Rh Rh Rh Rh Rh Rh Rh Rh Rh Rh Rh Rh Rh Rh Rh Rh Rh Rh Rh Rh Rh Rh Rh Rh Rh Rh Rh Rh Rh Rh Rh Rh Rh Rh Rh Rh Rh Rh Rh Rh Rh Rh Rh Rh Rh Rh Rh Rh Rh Rh Rh Rh Rh Rh Rh Rh Rh Rh Rh Rh Rh Rh Rh Rh Rh Rh Rh Rh Rh Rh Rh Rh Rh Rh Rh Rh Rh Rh Rh Rh Rh Rh Rh Rh Rh Rh Rh Rh Rh Rh Rh Rh Rh Rh Rh Rh Rh Rh Rh Rh Rh Rh Rh Rh Rh Rh Rh Rh Rh Rh Rh Rh Rh Rh Rh Rh Rh Rh Rh Rh Rh Rh Rh Rh Rh Rh Rh Rh Rh Rh Rh Rh Rh Rh Rh Rh Rh Rh Rh Rh Rh Rh Rh Rh Rh Rh Rh Rh Rh Rh Rh Rh Rh Rh Rh Rh Rh Cl", "lowest_form_A": [[1.34, 3.24, 0.0], [2.69, 1.21, 1.27], [2.69, 1.21, 26.48], [2.69, 7.7, 0.0], [4.03, 5.67, 1.27], [4.03, 5.67, 26.48], [4.03, 12.15, 0.0], [5.38, 10.12, 1.27], [5.38, 10.12, 26.48], [5.38, 7.7, 0.0], [6.72, 5.67, 1.27], [6.72, 5.67, 26.48], [6.72, 12.15, 0.0], [8.06, 10.12, 1.27], [8.06, 10.12, 26.48], [8.06, 7.7, 0.0], [9.41, 5.67, 1.27], [9.41, 5.67, 26.48], [9.41, 12.15, 0.0], [10.75, 10.12, 1.27], [10.75, 10.12, 26.48], [2.69, 3.65, 2.33], [1.34, 1.63, 3.51], [1.34, 4.05, 4.65], [2.68, 2.03, 5.79], [1.34, 0.0, 6.94], [1.34, 2.44, 8.1], [2.68, 0.42, 9.23], [2.67, 2.84, 10.39], [1.34, 0.82, 11.55], [2.69, 1.19, 13.88], [1.34, 0.82, 16.2], [2.67, 2.84, 17.36], [2.68, 0.42, 18.52], [1.34, 2.44, 19.65], [1.34, 0.0, 20.81], [2.68, 2.03, 21.96], [1.34, 4.05, 23.1], [1.34, 1.63, 24.24], [2.69, 3.65, 25.42], [4.03, 8.11, 2.33], [2.69, 6.08, 3.51], [2.69, 8.51, 4.65], [4.03, 6.48, 5.8], [2.68, 4.46, 6.95], [2.69, 6.89, 8.09], [4.03, 4.86, 9.24], [4.03, 7.29, 10.37], [2.68, 5.27, 11.55], [2.7, 7.71, 12.61], [4.02, 5.66, 13.87], [2.7, 7.71, 15.14], [2.68, 5.27, 16.2], [4.03, 7.29, 17.38], [4.03, 4.86, 18.51], [2.69, 6.89, 19.66], [2.68, 4.46, 20.8], [4.03, 6.48, 21.96], [2.69, 8.51, 23.1], [2.69, 6.08, 24.24], [4.03, 8.1, 25.42], [5.37, 12.56, 2.33], [4.03, 10.54, 3.51], [4.03, 12.97, 4.65], [5.37, 10.94, 5.8], [4.03, 8.92, 6.94], [4.03, 11.35, 8.09], [5.37, 9.31, 9.24], [5.37, 11.74, 10.37], [4.01, 9.74, 11.54], [4.03, 12.17, 12.6], [5.37, 10.12, 13.87], [4.03, 12.17, 15.15], [4.01, 9.74, 16.21], [5.37, 11.74, 17.38], [5.37, 9.31, 18.51], [4.03, 11.35, 19.66], [4.03, 8.92, 20.81], [5.37, 10.94, 21.94], [4.03, 12.97, 23.1], [4.03, 10.54, 24.24], [5.37, 12.56, 25.42], [6.72, 8.11, 2.33], [5.38, 6.08, 3.51], [5.37, 8.51, 4.65], [6.72, 6.49, 5.8], [5.38, 4.46, 6.94], [5.38, 6.89, 8.09], [6.72, 4.86, 9.24], [6.72, 7.29, 10.37], [5.37, 5.27, 11.55], [5.38, 7.71, 12.61], [6.72, 5.67, 13.87], [5.38, 7.71, 15.14], [5.37, 5.27, 16.2], [6.72, 7.29, 17.38], [6.72, 4.86, 18.51], [5.37, 6.89, 19.66], [5.38, 4.46, 20.8], [6.72, 6.48, 21.94], [5.37, 8.51, 23.1], [5.38, 6.08, 24.24], [6.72, 8.11, 25.42], [8.06, 12.56, 2.33], [6.72, 10.54, 3.51], [6.72, 12.96, 4.65], [8.06, 10.94, 5.79], [6.72, 8.92, 6.94], [6.72, 11.35, 8.09], [8.06, 9.32, 9.24], [8.06, 11.75, 10.37], [6.72, 9.73, 11.55], [6.71, 12.17, 12.61], [8.07, 10.11, 13.87], [6.71, 12.17, 15.14], [6.72, 9.73, 16.2], [8.06, 11.75, 17.38], [8.06, 9.32, 18.51], [6.72, 11.35, 19.66], [6.72, 8.92, 20.8], [8.06, 10.94, 21.96], [6.72, 12.97, 23.1], [6.72, 10.54, 24.24], [8.06, 12.56, 25.42], [9.4, 8.11, 2.33], [8.06, 6.09, 3.51], [8.06, 8.51, 4.65], [9.41, 6.48, 5.79], [8.07, 4.46, 6.94], [8.06, 6.89, 8.09], [9.41, 4.87, 9.23], [9.42, 7.3, 10.39], [8.08, 5.28, 11.54], [8.06, 7.71, 12.6], [9.4, 5.64, 13.87], [8.06, 7.71, 15.15], [8.08, 5.29, 16.21], [9.42, 7.3, 17.36], [9.41, 4.87, 18.52], [8.06, 6.89, 19.66], [8.06, 4.46, 20.81], [9.41, 6.48, 21.96], [8.06, 8.51, 23.1], [8.06, 6.09, 24.24], [9.4, 8.11, 25.42], [10.75, 12.56, 2.33], [9.4, 10.54, 3.51], [9.4, 12.96, 4.65], [10.75, 10.94, 5.8], [9.41, 8.92, 6.95], [9.41, 11.35, 8.09], [10.75, 9.33, 9.26], [10.75, 11.75, 10.38], [9.41, 9.72, 11.55], [9.39, 12.16, 12.61], [10.75, 10.15, 13.88], [9.39, 12.16, 15.14], [9.41, 9.72, 16.2], [10.75, 11.75, 17.36], [10.75, 9.32, 18.49], [9.41, 11.35, 19.66], [9.41, 8.92, 20.8], [10.75, 10.94, 21.95], [9.4, 12.97, 23.1], [9.4, 10.54, 24.24], [10.75, 12.56, 25.42], [1.34, 3.23, 13.87]], "top_of_the_easiest_route_A": [[1.34, 3.24, 0.0], [2.69, 1.21, 1.27], [2.69, 1.21, 26.48], [2.69, 7.7, 0.0], [4.03, 5.67, 1.27], [4.03, 5.67, 26.48], [4.03, 12.15, 0.0], [5.38, 10.12, 1.27], [5.38, 10.12, 26.48], [5.38, 7.7, 0.0], [6.72, 5.67, 1.27], [6.72, 5.67, 26.48], [6.72, 12.15, 0.0], [8.06, 10.12, 1.27], [8.06, 10.12, 26.48], [8.06, 7.7, 0.0], [9.41, 5.67, 1.27], [9.41, 5.67, 26.48], [9.41, 12.15, 0.0], [10.75, 10.12, 1.27], [10.75, 10.12, 26.48], [2.68, 3.65, 2.33], [1.34, 1.62, 3.51], [1.34, 4.04, 4.65], [2.68, 2.02, 5.8], [1.34, -0.01, 6.94], [1.34, 2.42, 8.11], [2.67, 0.39, 9.23], [2.68, 2.81, 10.4], [1.34, 0.77, 11.53], [2.78, 1.01, 13.84], [1.39, 0.9, 16.16], [2.72, 2.87, 17.4], [2.7, 0.44, 18.52], [1.35, 2.45, 19.66], [1.35, 0.02, 20.81], [2.69, 2.04, 21.96], [1.35, 4.06, 23.1], [1.34, 1.64, 24.24], [2.69, 3.65, 25.42], [4.03, 8.1, 2.33], [2.68, 6.08, 3.51], [2.68, 8.5, 4.65], [4.02, 6.47, 5.79], [2.68, 4.45, 6.95], [2.68, 6.87, 8.08], [4.02, 4.84, 9.24], [4.01, 7.26, 10.37], [2.7, 5.22, 11.54], [2.66, 7.64, 12.6], [4.01, 5.62, 13.89], [2.7, 7.69, 15.15], [2.72, 5.33, 16.29], [4.05, 7.34, 17.39], [4.06, 4.9, 18.52], [2.7, 6.91, 19.67], [2.69, 4.47, 20.81], [4.04, 6.49, 21.96], [2.69, 8.52, 23.1], [2.69, 6.09, 24.24], [4.03, 8.11, 25.42], [5.37, 12.56, 2.33], [4.03, 10.54, 3.51], [4.02, 12.96, 4.65], [5.36, 10.93, 5.81], [4.02, 8.9, 6.94], [4.03, 11.33, 8.09], [5.35, 9.3, 9.24], [5.34, 11.73, 10.4], [4.01, 9.71, 11.55], [4.0, 12.12, 12.76], [5.39, 10.13, 13.89], [2.34, 12.2, 14.9], [4.03, 9.8, 16.18], [5.36, 11.78, 17.36], [5.38, 9.35, 18.52], [4.04, 11.37, 19.66], [4.04, 8.93, 20.81], [5.38, 10.95, 21.96], [4.04, 12.98, 23.1], [4.03, 10.55, 24.24], [5.38, 12.57, 25.42], [6.72, 8.1, 2.33], [5.37, 6.08, 3.51], [5.37, 8.5, 4.65], [6.72, 6.47, 5.8], [5.37, 4.45, 6.95], [5.36, 6.87, 8.08], [6.7, 4.84, 9.24], [6.69, 7.27, 10.36], [5.35, 5.24, 11.57], [5.35, 7.68, 12.62], [6.7, 5.64, 13.9], [5.37, 7.72, 15.14], [5.37, 5.27, 16.2], [6.72, 7.3, 17.38], [6.74, 4.87, 18.51], [5.39, 6.91, 19.67], [5.38, 4.47, 20.81], [6.73, 6.5, 21.95], [5.38, 8.52, 23.1], [5.38, 6.09, 24.24], [6.72, 8.11, 25.42], [8.06, 12.56, 2.33], [6.71, 10.54, 3.51], [6.71, 12.96, 4.65], [8.05, 10.93, 5.8], [6.71, 8.9, 6.94], [6.7, 11.33, 8.09], [8.04, 9.3, 9.24], [8.04, 11.74, 10.37], [6.68, 9.72, 11.54], [6.69, 12.15, 12.63], [8.05, 10.13, 13.89], [6.69, 12.18, 15.15], [6.7, 9.76, 16.2], [8.07, 11.76, 17.37], [8.07, 9.32, 18.5], [6.73, 11.36, 19.66], [6.72, 8.93, 20.81], [8.06, 10.96, 21.95], [6.73, 12.98, 23.1], [6.72, 10.55, 24.24], [8.06, 12.56, 25.42], [9.4, 8.1, 2.33], [8.06, 6.08, 3.51], [8.06, 8.5, 4.65], [9.4, 6.47, 5.8], [8.06, 4.44, 6.94], [8.05, 6.87, 8.09], [9.4, 4.85, 9.23], [9.39, 7.27, 10.35], [8.06, 5.26, 11.54], [7.98, 7.71, 12.61], [9.41, 5.63, 13.88], [8.04, 7.71, 15.17], [8.08, 5.29, 16.21], [9.44, 7.32, 17.35], [9.43, 4.88, 18.5], [8.08, 6.91, 19.66], [8.08, 4.47, 20.81], [9.42, 6.5, 21.95], [8.07, 8.52, 23.1], [8.06, 6.09, 24.24], [9.41, 8.11, 25.42], [10.75, 12.56, 2.33], [9.4, 10.54, 3.51], [9.4, 12.96, 4.65], [10.74, 10.93, 5.8], [9.4, 8.9, 6.95], [9.39, 11.33, 8.09], [10.74, 9.3, 9.26], [10.73, 11.72, 10.37], [9.37, 9.75, 11.52], [9.37, 12.15, 12.61], [10.75, 10.15, 13.91], [9.41, 12.2, 15.14], [9.43, 9.72, 16.2], [10.76, 11.78, 17.38], [10.75, 9.34, 18.52], [9.41, 11.36, 19.66], [9.41, 8.93, 20.81], [10.75, 10.95, 21.96], [9.41, 12.98, 23.1], [9.41, 10.55, 24.24], [10.75, 12.56, 25.42], [0.88, 3.33, 13.14]]}, "run_times": ["search for forms and paths on the learned potential PET-MAD, 24 runs (107 to 169 atoms): 3 to 2,448 s each on 8 vCPUs (AMD EPYC, Intel Xeon).", "search for forms and paths on the learned potential PET-MAD, 2 runs (167 to 169 atoms): 1,948 to 5,536 s each on 16 vCPUs (AMD EPYC).", "r²SCAN relaxations of forms, paths and saddles in the DFT code, 36 runs (167 to 169 atoms): 115 to 4,028 s each on 16 vCPUs (AMD EPYC, Intel Xeon).", "r²SCAN single point, with a search for lower electronic states, in the DFT code, 18 runs (107 to 169 atoms): 35 to 84 s each on one H100.", "PBEsol stresses of the perfect crystal, for its lattice, in the DFT code (1 atoms): 6 s on 16 vCPUs (AMD EPYC).", "PBEsol single point, with a search for lower electronic states, in the DFT code, 9 runs (108 to 169 atoms): 30 to 38 s each on one H100.", "RPBE stresses of the perfect crystal, for its lattice, in the DFT code (1 atoms): 5 s on 16 vCPUs (AMD EPYC).", "RPBE single point, with a search for lower electronic states, in the DFT code, 9 runs (108 to 169 atoms): 20 to 47 s each on one H100.", "r²SCAN single point, with a search for lower electronic states, in the DFT code, 2 runs (108 to 168 atoms): 39 to 84 s each on one H200.", "PBEsol single point, with a search for lower electronic states, in the DFT code, 3 runs (109 to 168 atoms): 217 to 976 s each on 16 vCPUs (AMD EPYC, Intel Xeon).", "RPBE single point, with a search for lower electronic states, in the DFT code, 3 runs (109 to 168 atoms): 337 to 1,223 s each on 16 vCPUs (AMD EPYC, Intel Xeon).", "r²SCAN relaxations of forms, paths and saddles in the DFT code, 7 runs (107 to 109 atoms): 386 to 1,886 s each on 8 vCPUs (AMD EPYC, Intel Xeon).", "PBEsol single point, with a search for lower electronic states, in the DFT code, 2 runs (107 atoms): 249 to 360 s each on 8 vCPUs (AMD EPYC, Intel Xeon).", "RPBE single point, with a search for lower electronic states, in the DFT code, 2 runs (107 atoms): 237 to 432 s each on 8 vCPUs (AMD EPYC, Intel Xeon).", "r²SCAN single point, with a search for lower electronic states, in the DFT code, 3 runs (109 atoms): 240 to 872 s each on 16 vCPUs (AMD EPYC, Intel Xeon).", "PBEsol single point, with a search for lower electronic states, in the DFT code (108 atoms): 25 s on one H200.", "RPBE single point, with a search for lower electronic states, in the DFT code (108 atoms): 25 s on one H200."]}